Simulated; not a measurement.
{"series": "The midpoint of the slip by 1/6[1 1 -2] on (1 1 1) in fcc Cu(1−x)Ti(x)", "what_changes": "the composition", "about": "These values are gathered from the members' own records, and the series may have further members that aren't given here. A pair of members is compared in the methods that have both. The methods disagree on it if two put it in opposite orders, each by more than any stated margin, and it's otherwise too close to tell if one is within that margin. Signs are counted likewise. A percentage is null where the mean size is within the margin. Agreement between methods doesn't show that they're right.", "quantities": [{"quantity": "the fault's energy, in mJ/m²", "methods_and_checks": ["r²SCAN relaxed a member in the DFT code, with plane waves and PAW, and any other functional is a single point on that structure, scaled to its own volume but for HSE06 and TASK. The energy of slip hasn't been checked against measurements."], "members": [{"member": "x = 0", "r2SCAN": 185.0, "PBEsol": 190.0, "RPBE": 151.0}, {"member": "x = 0.083", "note": "Its 3 quasirandom cells span 10.4 mJ/m². For 14 of the structures r²SCAN's search found a state with moments on most atoms of an element, of up to 0.6 μB, and up to 2.1 meV an atom lower. The host isn't a magnet, so that was taken as the functional's error, and the state without spin is given. Other structures kept more local moments, so their energies may be too low against these. In RPBE a state with moments on most atoms of an element lay lower, and was set aside for the one without spin. r²SCAN gave atoms moments of up to 0.52 μB, though the host isn't a magnet. It tends to overstate metals' magnetism.", "r2SCAN": 157.0, "PBEsol": 164.0, "RPBE": 135.0}], "agreement": {"margin": 3.0, "all methods": {"on_each_member's_sign": {"agree": 2, "disagree": 0}, "on_each_pair's_order": {"agree": 1, "disagree": 0}}, "PBEsol against r2SCAN": {"on_each_member's_sign": {"agree": 2, "disagree": 0}, "on_each_pair's_order": {"agree": 1, "disagree": 0}, "mean_difference": 6.0, "mean_absolute_difference_as_percent_of_the_mean_size": 3.5, "mean_absolute_difference_in_changes_between_members_as_percent_of_their_mean_size": 7.1}, "RPBE against r2SCAN": {"on_each_member's_sign": {"agree": 2, "disagree": 0}, "on_each_pair's_order": {"agree": 1, "disagree": 0}, "mean_difference": -28.0, "mean_absolute_difference_as_percent_of_the_mean_size": 16.4, "mean_absolute_difference_in_changes_between_members_as_percent_of_their_mean_size": 42.9}}}]}